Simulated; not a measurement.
{"formula": "Sc4Pd9Al24", "space_group": "P-1", "property": "plasma frequency and Fermi velocity", "method": {"name": "r²SCAN", "program": "The DFT code and BoltzTraP2 26.3.1", "known_error": "In our tests on 28 metals, its plasma frequencies missed the measured ones by 13% in the median and were mostly too high, most of all in the magnets Fe and FeSn, at 1.7 and 2.6 times the measured."}, "notes": ["BoltzTraP2 interpolated the bands from 1460 irreducible k-points. The sums over the Fermi surface are at 300 K, without spin–orbit coupling. The plasma frequency is Drude's, unscreened. All electrons are taken to have one mean free path λ, which isn't calculated. Correlations that make electrons heavier are left out."], "values": {"plasma_frequency_eV": 3.17, "rms_fermi_velocity_1e5_m_per_s": 5.41, "resistivity_times_mean_free_path_1e-16_ohm_m2": 28.6, "lowest_plasma_frequency_eV": 2.22, "highest_plasma_frequency_eV": 3.61, "resistivity_times_mean_free_path_along_best_axis_1e-16_ohm_m2": 23.1, "resistivity_times_mean_free_path_along_worst_axis_1e-16_ohm_m2": 51.8}, "structure": {"cell": {"a": 7.427, "b": 7.43, "c": 12.942, "alpha": 79.04, "beta": 84.49, "gamma": 60.11}, "sites": [["Sc", "2i", 0.0011, 0.7322, 0.8096], ["Sc", "2i", 0.3316, 0.0619, 0.8096], ["Pd", "1a", 0, 0, 0], ["Pd", "2i", 0.0081, 0.1121, 0.6392], ["Pd", "2i", 0.3247, 0.4538, 0.6386], ["Pd", "2i", 0.3283, 0.3283, 1.0001], ["Pd", "2i", 0.3334, 0.2045, 0.3608], ["Al", "2i", -0.0003, 0.813, 0.5612], ["Al", "2i", 0.0038, 0.3529, 0.942], ["Al", "2i", 0.004, 0.5585, 0.3216], ["Al", "2i", 0.1265, 0.8124, 0.1842], ["Al", "2i", 0.3297, 0.6862, 0.9518], ["Al", "2i", 0.333, 0.5213, 0.4367], ["Al", "2i", 0.3332, 0.1463, 0.5612], ["Al", "2i", 0.3349, 0.8877, 0.322], ["Al", "2i", 0.3337, 0.9845, 0.0578], ["Al", "2i", 0.3366, 0.3932, 0.183], ["Al", "2i", 0.337, 0.7702, 0.6767], ["Al", "2i", 0.4531, 0.3973, 0.817]], "relaxed_in": "r²SCAN", "starting_structure": "a guess, made by putting other elements into another crystal's structure, and relaxing or resizing it with learned potentials"}, "ground_state": {"method": "r²SCAN", "program": "dft", "energy_above_hull_meV_per_atom": 0, "magnetic_order": "none"}, "notes_on_the_results": {"notes": ["The plasma frequency is 3.61 eV at 17° from a, 3.49 at 19° from the normal to the ac plane and 2.22 normal to the ab plane, with a root mean square of 3.17. On their own k-mesh, these sums have 0.22 states per eV and atom at the Fermi level.", "The resistivity times λ is 23.1 × 10⁻¹⁶ Ω m² at 6° from a, 23.6 at 10° from the normal to the ac plane and 51.8 normal to the ab plane, with a harmonic mean of 28.6."]}, "run_times": {"this_property": ["r²SCAN single point with band energies, 9 runs (37 atoms, 108 k-points): from 45 s (bands at 85 k-points) to 6.4 min (bands at 487 k-points) on 16 vCPUs, summing to 18 min.", "BoltzTraP2, band interpolation and Boltzmann transport, 4 runs (37 atoms, 8 bands): from 3 s (85 irreducible k-points) to 9 s (1,460 irreducible k-points) on 4 vCPUs (Intel Xeon), summing to 19 s.", "Together these used 4.9 vCPU-hours."]}}